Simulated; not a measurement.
{"formula": "TiO(SeO4)", "space_group": "C2/c", "property": "infrared spectrum", "method": {"name": "r²SCAN, from the harmonic vibrations at Γ and the Born charges", "program": "dft", "known_error": "In our tests of r²SCAN on 200 measured infrared and Raman lines of 41 crystals, half of the frequencies were within 1.6% and nine in ten within 7%, soft ones worst, but no intensity was compared with a measurement."}, "notes": ["By symmetry, the optical modes are 19Ag + 20Bg, seen in Raman spectra alone; and 21Au + 21Bu, seen in infrared spectra alone.", "Only a few kinds of bond are examined in naming a mode's motion, so it may also stretch others.", "The lines are at their harmonic, transverse frequencies, and a negative one is imaginary. Stability away from Γ wasn't calculated. Intensities are areas, averaged over directions and for a mole of the formula as it's written. A relative one has the largest as 100, and is null where symmetry forbids the line. Brackets give the direction of the field that is absorbed. Only the main shares of the kinetic energy are given.", "The remaining notes are on the crystal's structure and ground state.", "In a wide-gap oxide of Ti, V, Nb, Ta, Mo or W, the gap in r²SCAN is typically 0 to 15% below the measured edge of absorption, by our tests."], "caution": "Some of these results are doubtful; see the notes after them.", "structure": {"cell": {"a": 5.321, "b": 14.18, "c": 9.767, "beta": 90.97}, "sites": [["Ti", "4c", 0.25, 0.25, 0], ["Ti", "4e", 0, 0.5926, 0.25], ["Se", "8f", 0.2482, 0.1091, 0.5647], ["O", "8f", 0.0346, 0.1513, 0.9112], ["O", "8f", 0.0477, 0.3041, 0.4055], ["O", "8f", 0.1856, 0.3283, 0.8498], ["O", "8f", 0.2173, 0.4756, 0.3269], ["O", "8f", 0.2361, 0.4303, 0.5938]], "relaxed_in": "r²SCAN", "starting_structure": "a guess, made by putting other elements into another crystal's structure, and relaxing or resizing it with learned potentials"}, "values": {"infrared_active_lines": 42, "strongest_line_cm-1": null, "as_calculated_for_the_unstable_structure": {"strongest_line_cm-1": null, "its_intensity_km_per_mol": null, "total_intensity_km_per_mol": 10339, "highest_polar_longitudinal_frequency_cm-1": 1033, "lines": [{"frequency_cm-1": -63, "symmetry": "Bu (⊥ b)", "relative_intensity": 100, "raman_active": false, "kinetic_energy": "Ti 79%, O 18%"}, {"frequency_cm-1": 60, "symmetry": "Bg", "relative_intensity": null, "raman_active": true, "kinetic_energy": "O 66%, Se 28%"}, {"frequency_cm-1": 63, "symmetry": "Bu (⊥ b)", "relative_intensity": 0, "raman_active": false, "kinetic_energy": "O 55%, Se 31%"}, {"frequency_cm-1": 70, "symmetry": "Au (∥ b)", "relative_intensity": 0, "raman_active": false, "kinetic_energy": "Se 43%, O 33%, Ti 24%"}, {"frequency_cm-1": 76, "symmetry": "Ag", "relative_intensity": null, "raman_active": true, "kinetic_energy": "O 73%, Se 27%"}, {"frequency_cm-1": 80, "symmetry": "Bg", "relative_intensity": null, "raman_active": true, "kinetic_energy": "O 76%, Se 22%"}, {"frequency_cm-1": 112, "symmetry": "Bg", "relative_intensity": null, "raman_active": true, "kinetic_energy": "O 82%, Se 16%"}, {"frequency_cm-1": 121, "symmetry": "Ag", "relative_intensity": null, "raman_active": true, "kinetic_energy": "O 54%, Se 42%"}, {"frequency_cm-1": 128, "symmetry": "Au (∥ b)", "relative_intensity": 0, "raman_active": false, "kinetic_energy": "O 72%, Ti 23%"}, {"frequency_cm-1": 132, "symmetry": "Bu (⊥ b)", "relative_intensity": 5, "raman_active": false, "kinetic_energy": "O 84%"}, {"frequency_cm-1": 139, "symmetry": "Ag", "relative_intensity": null, "raman_active": true, "kinetic_energy": "O 85%"}, {"frequency_cm-1": 146, "symmetry": "Bg", "relative_intensity": null, "raman_active": true, "kinetic_energy": "O 43%, Ti 34%, Se 23%"}, {"frequency_cm-1": 156, "symmetry": "Bu (⊥ b)", "relative_intensity": 19, "raman_active": false, "kinetic_energy": "O 71%, Ti 18%"}, {"frequency_cm-1": 159, "symmetry": "Au (∥ b)", "relative_intensity": 0, "raman_active": false, "kinetic_energy": "O 55%, Se 43%"}, {"frequency_cm-1": 176, "symmetry": "Bg", "relative_intensity": null, "raman_active": true, "kinetic_energy": "O 57%, Se 29%"}, {"frequency_cm-1": 188, "symmetry": "Au (∥ b)", "relative_intensity": 9, "raman_active": false, "kinetic_energy": "Ti 45%, O 38%, Se 18%"}, {"frequency_cm-1": 190, "symmetry": "Bu (⊥ b)", "relative_intensity": 2, "raman_active": false, "kinetic_energy": "O 70%, Ti 18%"}, {"frequency_cm-1": 191, "symmetry": "Ag", "relative_intensity": null, "raman_active": true, "kinetic_energy": "O 53%, Se 24%, Ti 22%"}, {"frequency_cm-1": 195, "symmetry": "Bg", "relative_intensity": null, "raman_active": true, "kinetic_energy": "O 72%, Se 27%"}, {"frequency_cm-1": 199, "symmetry": "Au (∥ b)", "relative_intensity": 3, "raman_active": false, "kinetic_energy": "O 71%, Ti 19%"}, {"frequency_cm-1": 201, "symmetry": "Ag", "relative_intensity": null, "raman_active": true, "kinetic_energy": "O 51%, Se 47%"}, {"frequency_cm-1": 207, "symmetry": "Bu (⊥ b)", "relative_intensity": 15, "raman_active": false, "kinetic_energy": "O 56%, Ti 36%"}, {"frequency_cm-1": 210, "symmetry": "Au (∥ b)", "relative_intensity": 5, "raman_active": false, "kinetic_energy": "O 80%, Ti 16%"}, {"frequency_cm-1": 221, "symmetry": "Bu (⊥ b)", "relative_intensity": 3, "raman_active": false, "kinetic_energy": "O 73%, Ti 18%"}, {"frequency_cm-1": 229, "symmetry": "Bu (⊥ b)", "relative_intensity": 22, "raman_active": false, "kinetic_energy": "O 58%, Ti 41%"}, {"frequency_cm-1": 235, "symmetry": "Au (∥ b)", "relative_intensity": 3, "raman_active": false, "kinetic_energy": "O 55%, Ti 43%"}, {"frequency_cm-1": 244, "symmetry": "Ag", "relative_intensity": null, "raman_active": true, "kinetic_energy": "O 88%"}, {"frequency_cm-1": 253, "symmetry": "Bg", "relative_intensity": null, "raman_active": true, "kinetic_energy": "O 71%, Se 23%"}, {"frequency_cm-1": 262, "symmetry": "Bu (⊥ b)", "relative_intensity": 17, "raman_active": false, "kinetic_energy": "O 81%, Ti 17%"}, {"frequency_cm-1": 266, "symmetry": "Au (∥ b)", "relative_intensity": 0, "raman_active": false, "kinetic_energy": "O 86%"}, {"frequency_cm-1": 269, "symmetry": "Ag", "relative_intensity": null, "raman_active": true, "kinetic_energy": "O 73%, Se 25%"}, {"frequency_cm-1": 284, "symmetry": "Bg", "relative_intensity": null, "raman_active": true, "kinetic_energy": "O 82%"}, {"frequency_cm-1": 288, "symmetry": "Au (∥ b)", "relative_intensity": 14, "raman_active": false, "kinetic_energy": "O 68%, Ti 26%"}, {"frequency_cm-1": 295, "symmetry": "Bu (⊥ b)", "relative_intensity": 0, "raman_active": false, "kinetic_energy": "O 95%"}, {"frequency_cm-1": 311, "symmetry": "Ag", "relative_intensity": null, "raman_active": true, "kinetic_energy": "O 99%"}, {"frequency_cm-1": 313, "symmetry": "Bg", "relative_intensity": null, "raman_active": true, "kinetic_energy": "O 96%"}, {"frequency_cm-1": 317, "symmetry": "Au (∥ b)", "relative_intensity": 1, "raman_active": false, "kinetic_energy": "O 81%"}, {"frequency_cm-1": 335, "symmetry": "Bg", "relative_intensity": null, "raman_active": true, "kinetic_energy": "O 52%, Ti 44%"}, {"frequency_cm-1": 337, "symmetry": "Au (∥ b)", "relative_intensity": 11, "raman_active": false, "kinetic_energy": "O 84%"}, {"frequency_cm-1": 342, "symmetry": "Bu (⊥ b)", "relative_intensity": 9, "raman_active": false, "kinetic_energy": "O 46%, Ti 33%, Se 21%"}, {"frequency_cm-1": 346, "symmetry": "Ag", "relative_intensity": null, "raman_active": true, "kinetic_energy": "O 93%"}, {"frequency_cm-1": 353, "symmetry": "Bg", "relative_intensity": null, "raman_active": true, "kinetic_energy": "O 70%, Se 15%"}, {"frequency_cm-1": 365, "symmetry": "Bu (⊥ b)", "relative_intensity": 56, "raman_active": false, "kinetic_energy": "O 74%, Ti 21%"}, {"frequency_cm-1": 366, "symmetry": "Au (∥ b)", "relative_intensity": 0, "raman_active": false, "kinetic_energy": "O 53%, Se 29%, Ti 18%"}, {"frequency_cm-1": 367, "symmetry": "Ag", "relative_intensity": null, "raman_active": true, "kinetic_energy": "O 75%, Ti 16%"}, {"frequency_cm-1": 370, "symmetry": "Bu (⊥ b)", "relative_intensity": 3, "raman_active": false, "kinetic_energy": "Ti 48%, O 36%, Se 16%"}, {"frequency_cm-1": 396, "symmetry": "Bg", "relative_intensity": null, "raman_active": true, "kinetic_energy": "O 74%"}, {"frequency_cm-1": 406, "symmetry": "Ag", "relative_intensity": null, "raman_active": true, "kinetic_energy": "O 69%, Ti 20%"}, {"frequency_cm-1": 418, "symmetry": "Bg", "relative_intensity": null, "raman_active": true, "kinetic_energy": "O 84%"}, {"frequency_cm-1": 419, "symmetry": "Au (∥ b)", "relative_intensity": 6, "raman_active": false, "kinetic_energy": "O 94%"}, {"frequency_cm-1": 420, "symmetry": "Bu (⊥ b)", "relative_intensity": 11, "raman_active": false, "kinetic_energy": "O 93%"}, {"frequency_cm-1": 424, "symmetry": "Ag", "relative_intensity": null, "raman_active": true, "kinetic_energy": "O 92%"}, {"frequency_cm-1": 455, "symmetry": "Bg", "relative_intensity": null, "raman_active": true, "kinetic_energy": "O 80%"}, {"frequency_cm-1": 458, "symmetry": "Bu (⊥ b)", "relative_intensity": 8, "raman_active": false, "kinetic_energy": "O 69%, Se 17%"}, {"frequency_cm-1": 468, "symmetry": "Ag", "relative_intensity": null, "raman_active": true, "kinetic_energy": "O 82%, Se 17%"}, {"frequency_cm-1": 468, "symmetry": "Au (∥ b)", "relative_intensity": 2, "raman_active": false, "kinetic_energy": "O 69%, Se 18%"}, {"frequency_cm-1": 473, "symmetry": "Bu (⊥ b)", "relative_intensity": 0, "raman_active": false, "kinetic_energy": "O 65%, Ti 18%, Se 17%"}, {"frequency_cm-1": 474, "symmetry": "Bg", "relative_intensity": null, "raman_active": true, "kinetic_energy": "O 68%, Se 17%"}, {"frequency_cm-1": 477, "symmetry": "Ag", "relative_intensity": null, "raman_active": true, "kinetic_energy": "O 77%"}, {"frequency_cm-1": 502, "symmetry": "Au (∥ b)", "relative_intensity": 0, "raman_active": false, "kinetic_energy": "O 70%, Ti 17%"}, {"frequency_cm-1": 526, "symmetry": "Au (∥ b)", "relative_intensity": 1, "raman_active": false, "kinetic_energy": "Ti 80%, O 20%"}, {"frequency_cm-1": 574, "symmetry": "Bu (⊥ b)", "relative_intensity": 39, "raman_active": false, "kinetic_energy": "Ti 60%, O 40%"}, {"frequency_cm-1": 713, "symmetry": "Au (∥ b)", "relative_intensity": 56, "raman_active": false, "kinetic_energy": "O 90%"}, {"frequency_cm-1": 769, "symmetry": "Ag", "relative_intensity": null, "raman_active": true, "kinetic_energy": "O 87%", "motion": "stretches Se–O"}, {"frequency_cm-1": 769, "symmetry": "Bg", "relative_intensity": null, "raman_active": true, "kinetic_energy": "O 78%"}, {"frequency_cm-1": 771, "symmetry": "Bu (⊥ b)", "relative_intensity": 38, "raman_active": false, "kinetic_energy": "O 81%, Se 18%", "motion": "stretches Se–O"}, {"frequency_cm-1": 775, "symmetry": "Au (∥ b)", "relative_intensity": 9, "raman_active": false, "kinetic_energy": "O 81%, Se 18%", "motion": "stretches Se–O"}, {"frequency_cm-1": 804, "symmetry": "Bg", "relative_intensity": null, "raman_active": true, "kinetic_energy": "O 84%, Se 15%", "motion": "stretches Se–O"}, {"frequency_cm-1": 809, "symmetry": "Ag", "relative_intensity": null, "raman_active": true, "kinetic_energy": "O 83%, Se 16%", "motion": "stretches Se–O"}, {"frequency_cm-1": 824, "symmetry": "Bu (⊥ b)", "relative_intensity": 40, "raman_active": false, "kinetic_energy": "O 81%, Se 18%", "motion": "stretches Se–O"}, {"frequency_cm-1": 847, "symmetry": "Bg", "relative_intensity": null, "raman_active": true, "kinetic_energy": "O 86%", "motion": "stretches Se–O"}, {"frequency_cm-1": 851, "symmetry": "Au (∥ b)", "relative_intensity": 38, "raman_active": false, "kinetic_energy": "O 82%, Se 18%", "motion": "stretches Se–O"}, {"frequency_cm-1": 869, "symmetry": "Bu (⊥ b)", "relative_intensity": 22, "raman_active": false, "kinetic_energy": "O 86%", "motion": "stretches Se–O"}, {"frequency_cm-1": 869, "symmetry": "Ag", "relative_intensity": null, "raman_active": true, "kinetic_energy": "O 86%", "motion": "stretches Se–O"}, {"frequency_cm-1": 918, "symmetry": "Au (∥ b)", "relative_intensity": 3, "raman_active": false, "kinetic_energy": "O 95%", "motion": "stretches Se–O"}, {"frequency_cm-1": 944, "symmetry": "Bg", "relative_intensity": null, "raman_active": true, "kinetic_energy": "O 94%", "motion": "stretches Se–O"}, {"frequency_cm-1": 946, "symmetry": "Ag", "relative_intensity": null, "raman_active": true, "kinetic_energy": "O 95%", "motion": "stretches Se–O"}, {"frequency_cm-1": 953, "symmetry": "Bu (⊥ b)", "relative_intensity": 6, "raman_active": false, "kinetic_energy": "O 89%", "motion": "stretches Se–O"}, {"frequency_cm-1": 962, "symmetry": "Bg", "relative_intensity": null, "raman_active": true, "kinetic_energy": "O 84%", "motion": "stretches Se–O"}, {"frequency_cm-1": 1002, "symmetry": "Ag", "relative_intensity": null, "raman_active": true, "kinetic_energy": "O 86%", "motion": "stretches Se–O"}, {"frequency_cm-1": 1023, "symmetry": "Au (∥ b)", "relative_intensity": 2, "raman_active": false, "kinetic_energy": "O 83%, Se 15%", "motion": "stretches Se–O"}]}}, "ground_state": {"method": "r²SCAN", "program": "dft", "energy_above_hull_meV_per_atom": 19, "magnetic_order": "none"}, "notes_on_the_results": {"notes": ["The mode at 63i cm⁻¹ would give the strongest line if its frequency were real. No line or strength counts as a value, since the structure is unstable.", "The Born charges, as means over directions and each element's atoms, are 6.24 for Ti, 4.32 for Se and −2.11 for O. A line's dipole needn't follow from the mean Born charges, since their principal values run from 3.87 to 9.22 for Ti and from −7.10 to −0.86 for O.", "An imaginary frequency means that in r²SCAN the crystal would distort along that vibration. Moving the atoms along the vibration at 63i cm⁻¹ would lower the space group to Cc.", "The remaining notes are on the crystal's structure and ground state.", "An estimate puts this formula's other structure higher. It rests on a stored DFT result in the DFT code's r²SCAN+rVV10, shifted by a fit to the scale of the DFT code's r²SCAN. Only the shift depends on a structure that a learned potential relaxed."]}, "run_times": {"this_property": ["r²SCAN DFPT Γ-point phonons, permittivity and Born charges with their ground state (28 atoms, 30 k-points, further k-points of its own for the field's response): 3.3 min on 16 vCPUs (Intel Xeon)."]}}